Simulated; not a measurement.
{"formula": "K2GaF5", "space_group": "C2/m", "property": "orbital make-up of the electronic states", "method": {"name": "r²SCAN, with Löwdin's projections of the states", "program": "our DFT code", "known_error": "In our tests on 61 crystals, our DFT code and VASP agreed within 0.05 eV on a centre and 1 point on a share nine times in ten, but another choice of orbitals often changes a share by 10 to 60% of itself, and typically moves a centre by 0.1 eV, or by 0.3 for an early metal's d and 0.7 for a metal's p."}, "notes": ["Our DFT code projects the states on free atoms' orbitals, made orthogonal by Löwdin's method, and our own script averages over energy, so counts and shares are approximate.", "A shell's centre is the mean energy of the middle 80% of its filled states, over all its element's atoms, and its marks are the means around their 10% and 90% points. Its count includes its share of the bonds, so a formally empty shell has one too.", "What a shell has below the lowest energy that is counted, as in the 2s bands of N, O and F, is left out, so its count can be short.", "Energies are from the valence-band top, and states are counted down to −12 eV, or −17 for K 3p and Ga 4s. A shell may have gaps between its marks, so its centre is a mean and needn't be a level. Weight in a distant band can pull a mark far out, and the centre too.", "The shares of the highest filled and the lowest empty state are means over any states that are degenerate with them. Those within 0.3 eV can differ, since a flatter band nearby can outweigh that state.", "The remaining notes are on the crystal's structure and ground state.", "The gap of a halide in r²SCAN is typically 25 to 35% too narrow, by our tests."], "caution": "Some of these results are doubtful; see the notes after them.", "values": {"filled_shells": {"K 3p": {"electrons_per_atom": 6.0, "centre_eV": -9.17, "lower_mark_eV": -9.4, "upper_mark_eV": -9.0}, "Ga 4s": {"electrons_per_atom": 0.4, "centre_eV": -4.61, "lower_mark_eV": -5.4, "upper_mark_eV": -3.3}, "Ga 4p": {"electrons_per_atom": 0.6, "centre_eV": -2.62, "lower_mark_eV": -5.3, "upper_mark_eV": -1.4}, "F 2p": {"electrons_per_atom": 5.7, "centre_eV": -1.09, "lower_mark_eV": -3.2, "upper_mark_eV": -0.2}}, "shares_within_0.3_eV_of_the_valence_band_top_percent": {"F 2p": 99, "the rest": 1}, "shares_within_0.3_eV_of_the_conduction_band_bottom_percent": {"Ga 4s": 26, "F 2p": 9, "Ga 4p": 1, "the rest": 64}, "shares_of_the_highest_filled_state_percent": {"F 2p": 99, "the rest": 1}, "shares_of_the_lowest_empty_state_percent": {"Ga 4s": 23, "F 2p": 8, "Ga 4p": 1, "the rest": 68}}, "structure": {"cell": {"a": 12.96, "b": 5.643, "c": 7.202, "beta": 118.12}, "sites": [["K", "4i", 0.0264, 0, 0.7518], ["K", "4i", 0.333, 0, 0.7254], ["Ga", "4i", 0.3116, 0, 0.2189], ["F", "4e", 0.25, 0.25, 0], ["F", "4i", 0.1603, 0, 0.1943], ["F", "4i", 0.4409, 0, 0.1708], ["F", "8j", 0.1371, 0.2601, 0.5809]], "relaxed_in": "r²SCAN", "starting_structure": "a guess, made by putting other elements into another crystal's structure, and relaxing or resizing it with learned potentials"}, "ground_state": {"method": "r²SCAN", "program": "our DFT code", "energy_above_hull_meV_per_atom": 0, "magnetic_order": "none"}, "notes_on_the_results": {"notes": ["The highest energy at which K 3p holds most of the states is −8.98 eV, and the next band begins 3.45 eV above that.", "The rest of the states lies in shells that aren't named, such as most elements' outer s, or in no orbital, as between the atoms. At the conduction-band bottom it is so large that the named shells are a poor description. Most metals' empty p shells aren't projected on, so their neighbours' counts and shares take in part of that weight."]}, "run_times": {"this_property": ["Our DFT code, r²SCAN single point with density of states (16 atoms, 100 k-points, 1,089-point k-mesh for the density of states): 30 s on 16 vCPUs (AMD EPYC)."]}}